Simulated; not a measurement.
{"formula": "Au4SiP8", "space_group": "I4_1/a", "property": "Bader charges", "method": {"name": "r²SCAN, with Bader's analysis of the density", "program": "our DFT code", "known_error": "In our tests on over 100 crystals, our DFT code's and VASP's mean charges of an element differed by 0.01 e in the median, and by about 0.3 e at most, in perchlorates, where our DFT code's match a calculation with all the electrons."}, "notes": ["Sites are numbered by element in the order of the structure's list, and are given only where an element's atoms differ by 0.05 e or more.", "A Bader charge is not an oxidation state: in a salt it's usually smaller, and in an alloy it also counts how the atoms share the space.", "Our own script averages the atoms' charges, and gives any maximum of the density on a bond between two like atoms of a non-metal or metalloid to those atoms.", "The values leave out spin–orbit coupling."], "structure": {"origin_choice": 2, "cell": {"a": 12.94, "c": 5.897}, "sites": [["Au", "16f", 0.0341, 0.0639, 0.6949], ["Si", "4a", 0, 0.25, 0.125], ["P", "16f", 0.0936, 0.1471, 0.36], ["P", "16f", 0.1599, 0.4722, 0.0938]], "relaxed_in": "r²SCAN", "starting_structure": "a guess, made by putting other elements into another crystal's structure, and relaxing or resizing it with learned potentials"}, "values": {"mean_charges_e": {"Au": -0.12, "Si": 2.03, "P": -0.19}, "charges_of_unlike_sites_e": {"P1": -0.46, "P2": 0.07}, "mean_basin_volumes_Å3": {"Au": 23.1, "Si": 8.9, "P": 18.2}}, "ground_state": {"method": "r²SCAN", "program": "our DFT code", "energy_above_hull_meV_per_atom": 83, "magnetic_order": "none"}, "notes_on_the_results": {"notes": ["The remaining notes are on the crystal's structure and ground state.", "At its size, the gap in r²SCAN is typically 20 to 40% too narrow, by our tests, and can be under half the real one."]}, "run_times": {"this_property": ["Our DFT code, r²SCAN single point with Bader charges (26 atoms, 81 k-points): 14 s on 16 vCPUs (AMD EPYC)."]}}